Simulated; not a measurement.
{"title": "Ordered monolayers of R–COOH (R = 12,12,12-trifluorododecyl) on bare monoclinic ZrO₂(-111)", "method": "Plane-wave PAW DFT in VASP 6.6.1, at 0 K with no vibrations. rev-vdW-DF2 relaxed the structures, and r²SCAN+rVV10, optB88-vdW and BEEF-vdW are single points on those. The three vdW-DFs use VASP's recommended PAW datasets at 500 eV, and r²SCAN+rVV10 harder ones at 600 eV. The single points have real-space projectors, a dipole correction and on a metal a finer mesh of k-points than the relaxations. Smearing is Gaussian, of 0.15 eV on a metal and otherwise 0.03, and energies are extrapolated to none. At each density, rigid molecules with extended chains were packed from random starts, the learned potential PET-MAD-S with D3 relaxed and varied the best of those, and DFT relaxed the lowest few. The free molecule is the lowest of up to four conformers, with its chain extended. A second search on the potential began from the lowest arrangements of the heads and their protons that it had found with ethyl tails.", "known_errors": "This kind of calculation missed our marks against measured monolayers, each of which was compared at its measured density, or else at the one with the lowest energy per molecule. For 33 layers the change of work function was off by 0.5 to 0.6 eV (69 to 87%, by the functional), mostly too negative, which is about as poor as guessing one value. Only 8 of those were measured from a clean face, and there rev-vdW-DF2 was off by 0.4 eV (56%). The tilts of 22 were off by 23° (109%), mostly too large. The thicknesses of 13 were off by 18%, and the densities of 18 by 19%, both mostly too small. The energies are unchecked. A second, harder search of 55 random layers found a packing over 0.1 eV lower for 3 of them, by up to 0.3 eV (16%). It moved their changes of work function, which depend strongly on the packing, by about 0.14 eV (12%) on average, and by up to 1.6 eV. Finer k-points moved 16 layers' energies by at most 0.02 eV (0.3% on average). The layer is a perfect crystal with at most three molecules in its cell, on a flat face. So small a cell can space the heads unevenly, which overstates a layer's crowding. A real layer has disordered chains, domains and pinholes, and may rebuild the face, as thiolates do on Cu, Ag and Au by binding adatoms. The search started from the stated form of the head, with acidic protons free to move, so another form may be lower. No barrier to forming the layer, or to its falling apart, was calculated. The energies leave out the entropy that a gas loses on binding, and any solvent, so they don't by themselves say which density forms. ", "face": {"name": "bare monoclinic ZrO₂(-111)", "made": "The slab was cut from the bulk crystal, with 3 trilayers, of which the lowest is held. Its back is bare and relaxed. It keeps the lattice constants of r²SCAN+rVV10, and was relaxed again in each layer's own cell."}, "molecule": {"formula": "C₁₃H₂₃F₃O₂", "smiles": "OC(=O)CCCCCCCCCCCC(F)(F)F", "R": "12,12,12-trifluorododecyl"}, "equation": "R–COOH → RCOO* + H*", "notation": "* marks what is on the face, and a negative energy is downhill from the clean face and the gas. The H* is on one of the face's anions. A tilt is from the face's normal, and the thickness runs from the clean face's highest atom to each molecule's highest, both other than H, and is averaged over the cell's molecules. The change of work function is that of the vacuum level over the face, against that under the slab. It leaves out band bending.", "layers": [{"molecules_per_nm²": 4.51, "area_per_molecule_Å²": 22.2, "molecules_in_the_cell": 2, "k_points": "3×3", "energy_of_the_equation_per_molecule_eV": {"rev-vdW-DF2": -2.64, "r²SCAN+rVV10": -2.94, "optB88-vdW": -3.2, "BEEF-vdW": -1.91}, "energy_per_area_in_rev-vdW-DF2_eV_per_nm²": -11.9, "change_of_work_function_eV": {"rev-vdW-DF2": 1.43, "r²SCAN+rVV10": 1.51, "optB88-vdW": 1.46, "BEEF-vdW": 1.58}, "tilt_of_each_tail_degrees": [40, 41], "thickness_Å": 14.6, "gauche_bonds_within_the_cell's_tails": 0, "each_molecule's_bonds_to_the_face_Å": ["O–Zr 2.12", "O–Zr 2.17, O–Zr 2.26"], "packings_relaxed_with_the_potential": 476, "DFT's_other_packings_above_it_eV_per_molecule": [0.14, 0.18]}, {"molecules_per_nm²": 2.25, "area_per_molecule_Å²": 44.3, "molecules_in_the_cell": 1, "k_points": "3×3", "energy_of_the_equation_per_molecule_eV": {"rev-vdW-DF2": -3.24, "r²SCAN+rVV10": -3.53, "optB88-vdW": -3.76, "BEEF-vdW": -2.79}, "energy_per_area_in_rev-vdW-DF2_eV_per_nm²": -7.3, "change_of_work_function_eV": {"rev-vdW-DF2": -0.88, "r²SCAN+rVV10": -0.87, "optB88-vdW": -0.88, "BEEF-vdW": -0.81}, "tilt_of_each_tail_degrees": [66], "thickness_Å": 8.9, "gauche_bonds_within_the_cell's_tails": 0, "each_molecule's_bonds_to_the_face_Å": ["O–Zr 2.20, O–Zr 2.26"], "packings_relaxed_with_the_potential": 236, "DFT's_other_packings_above_it_eV_per_molecule": [0.02, 0.04]}], "between_the_densities": {"molecules_per_nm²_with_the_lowest_energy_per_molecule": {"rev-vdW-DF2": 2.25, "r²SCAN+rVV10": 2.25, "optB88-vdW": 2.25, "BEEF-vdW": 2.25}, "one_density_is_within_0.05_eV_of_the_lowest_in_every_method": true, "energy_of_each_added_molecule_eV": {"from 2.25 to 4.51 per nm²": {"rev-vdW-DF2": -2.0, "r²SCAN+rVV10": -2.4, "optB88-vdW": -2.6, "BEEF-vdW": -1.0}}, "note": "An added molecule's energy is a small difference between two layers, which magnifies their errors several times."}, "structure_of_one_layer": {"molecules_per_nm²": 4.51, "cell_Å": [[6.32, 3.705, 0.0], [-5.65, 3.705, 0.0], [0.0, 0.0, 48.0]], "atoms_Å": ["O -3.97 3.23 1.00 held", "O 5.03 4.15 1.45 held", "O -1.21 4.24 1.54 held", "Zr -2.44 2.35 1.90 held", "O 2.58 4.36 1.93 held", "Zr 3.83 2.60 2.15 held", "Zr 0.66 3.83 2.43 held", "O 1.80 2.03 2.14 held", "Zr 0.59 0.35 2.43 held", "O 0.23 5.85 2.95 held", "O -0.56 2.26 3.15 held", "O -3.38 3.10 3.50 held", "O 3.76 2.95 4.14", "O 1.04 3.90 4.53", "O 0.26 0.32 4.75", "Zr -0.11 5.78 5.07", "O -1.39 4.16 5.28", "Zr -0.27 2.30 5.34", "Zr -3.36 3.56 5.51", "O -2.23 1.73 5.57", "Zr 2.82 3.86 5.77", "O 1.82 1.87 6.12", "O 1.65 5.69 6.30", "O 4.55 2.96 6.64", "O -0.28 2.68 7.41", "O -3.02 3.55 7.74", "O 2.50 3.81 7.90", "Zr 1.48 1.76 8.25", "O 0.22 0.17 8.46", "Zr 1.96 5.75 8.52", "Zr 4.53 3.25 8.68", "O 0.03 5.15 8.63", "Zr -1.27 3.63 8.99", "O -2.33 1.56 9.42", "O -2.38 5.46 9.31", "O 0.52 2.70 9.88", "O -1.83 3.46 11.02", "C -1.42 4.09 12.11", "O -0.30 3.87 12.60", "C -2.38 5.13 12.64", "C -2.37 5.37 14.14", "C -3.20 6.60 14.51", "C -3.27 6.86 16.02", "C -4.07 8.11 16.38", "C -4.15 8.34 17.89", "C -4.93 9.58 18.31", "C -4.98 9.75 19.83", "C -5.74 10.98 20.31", "C -5.78 11.09 21.84", "C -6.53 12.34 22.30", "C -6.62 12.48 23.81", "F -5.39 12.55 24.41", "F -7.26 11.43 24.41", "F -7.30 13.61 24.16", "H -2.09 6.06 12.11", "H -3.39 4.89 12.27", "H -1.33 5.48 14.49", "H -2.77 4.48 14.66", "H -2.77 7.49 14.01", "H -4.22 6.51 14.11", "H -3.71 5.98 16.52", "H -2.24 6.95 16.43", "H -5.09 8.03 15.97", "H -3.62 9.00 15.90", "H -3.12 8.40 18.31", "H -4.60 7.45 18.37", "H -5.96 9.53 17.90", "H -4.47 10.48 17.85", "H -3.95 9.78 20.23", "H -5.44 8.84 20.27", "H -6.78 10.96 19.91", "H -5.28 11.89 19.88", "H -4.76 11.10 22.24", "H -6.26 10.19 22.26", "H -7.56 12.34 21.92", "H -6.05 13.25 21.93", "O 1.71 6.03 10.65", "C 0.75 6.57 11.33", "O -0.35 6.94 10.81", "C 0.95 6.74 12.81", "C 0.21 7.95 13.39", "C 0.28 8.05 14.92", "C -0.49 9.27 15.43", "C -0.53 9.43 16.95", "C -1.31 10.67 17.38", "C -1.40 10.88 18.89", "C -2.19 12.14 19.27", "C -2.29 12.36 20.78", "C -3.06 13.63 21.17", "C -3.14 13.77 22.69", "C -3.86 15.01 23.16", "F -5.15 15.10 22.67", "F -3.25 16.17 22.74", "F -3.95 15.08 24.51", "H 0.59 5.80 13.27", "H 2.03 6.78 13.01", "H -0.85 7.90 13.08", "H 0.60 8.88 12.95", "H -0.13 7.13 15.38", "H 1.33 8.11 15.25", "H -0.06 10.18 14.97", "H -1.53 9.22 15.05", "H 0.51 9.50 17.34", "H -0.97 8.53 17.41", "H -2.34 10.61 16.97", "H -0.86 11.57 16.92", "H -0.38 10.95 19.31", "H -1.86 10.00 19.36", "H -3.21 12.07 18.84", "H -1.72 13.02 18.80", "H -1.27 12.41 21.21", "H -2.76 11.48 21.26", "H -4.07 13.59 20.73", "H -2.57 14.51 20.72", "H -2.14 13.80 23.13", "H -3.66 12.91 23.13", "H -2.28 1.67 10.40", "H 0.61 2.83 10.85"]}, "run_times": ["rev-vdW-DF2 relaxation of a molecule in VASP, with the learned potential PET-MAD-S choosing the steps, 2 runs (41 atoms): 472 to 849 s each on 32 vCPUs (AMD EPYC).", "single points of a molecule in VASP, in rev-vdW-DF2, optB88-vdW, BEEF-vdW (41 atoms): 527 s on 32 vCPUs (AMD EPYC).", "single points of a molecule in VASP, in r²SCAN+rVV10 (41 atoms): 388 s on 32 vCPUs (Intel Xeon).", "search over packings with the learned potential PET-MAD-S and D3, 6 runs (58 to 118 atoms): 564 to 1,429 s each on 32 vCPUs (AMD EPYC, Intel Xeon).", "rev-vdW-DF2 relaxation in VASP, with the learned potential PET-MAD-S choosing the steps, 6 runs (77 to 118 atoms): 585 to 951 s each on 32 vCPUs (AMD EPYC, Intel Xeon).", "rev-vdW-DF2 relaxation in VASP, with the learned potential PET-MAD-S choosing the steps, 3 runs (36 atoms): 932 to 1,096 s each on 16 vCPUs (AMD EPYC).", "single points in VASP, in rev-vdW-DF2, optB88-vdW, BEEF-vdW, 2 runs (77 to 118 atoms): 430 to 926 s each on 32 vCPUs (AMD EPYC).", "single points in VASP, in r²SCAN+rVV10, 3 runs (36 to 118 atoms): 721 to 1,158 s each on 32 vCPUs (AMD EPYC).", "single points in VASP, in rev-vdW-DF2, with spin, 2 runs (77 to 118 atoms): 674 to 1,413 s each on 32 vCPUs (AMD EPYC, Intel Xeon).", "single points in VASP, in rev-vdW-DF2, optB88-vdW, BEEF-vdW (36 atoms): 792 s on 16 vCPUs (AMD EPYC).", "search over packings with the learned potential PET-MAD-S and D3, 6 runs (47 to 77 atoms): 228 to 396 s each on 16 vCPUs (AMD EPYC, Intel Xeon)."]}